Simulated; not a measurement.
{"formula": "Ba5CmO6", "space_group": "C2/m", "property": "plasma frequency and Fermi velocity", "method": {"name": "r²SCAN", "program": "The DFT code and BoltzTraP2 26.3.1", "known_error": "In our tests on 28 metals, its plasma frequencies missed the measured ones by 13% in the median and were mostly too high, most of all in the magnets Fe and FeSn, at 1.7 and 2.6 times the measured."}, "notes": ["BoltzTraP2 interpolated the bands from 2458 irreducible k-points. The sums over the Fermi surface are at 300 K, without spin–orbit coupling. The plasma frequency is Drude's, unscreened. All electrons are taken to have one mean free path λ, which isn't calculated. Correlations that make electrons heavier are left out.", "In reality an actinide's 5f bands are much changed by spin–orbit coupling and by correlation, which are left out, so these figures are only a rough guide wherever those bands reach the Fermi level.", "These are the figures of the magnetic order that is given, and can change much with that order.", "The remaining notes are on the crystal's structure and ground state.", "Nearly all the compounds of Cm from which the hull is built are copies of like elements' compounds, so a missing competing phase is likelier than usual.", "Without a U, r²SCAN can turn an insulating oxide or halide with moments into a metal.", "r²SCAN can choose the wrong magnetic order in a metal."], "caution": "The crystal's structure or ground state is in some doubt; see the notes after the results.", "values": {"plasma_frequency_eV": 2.46, "rms_fermi_velocity_1e5_m_per_s": 5.05, "resistivity_times_mean_free_path_1e-16_ohm_m2": 42.8, "lowest_plasma_frequency_eV": 2.12, "highest_plasma_frequency_eV": 2.89, "resistivity_times_mean_free_path_along_best_axis_1e-16_ohm_m2": 32.3, "resistivity_times_mean_free_path_along_worst_axis_1e-16_ohm_m2": 54.6}, "structure": {"cell": {"a": 6.653, "b": 11.54, "c": 6.618, "beta": 109.4}, "sites": [["Ba", "2a", 0, 0, 0], ["Ba", "4g", 0, 0.334, 0], ["Ba", "4h", 0, 0.167, 0.5], ["Cm", "2d", 0, 0.5, 0.5], ["O", "4i", 0.2803, 0, 0.7322], ["O", "8j", 0.224, 0.3521, 0.7261]], "relaxed_in": "r²SCAN", "starting_structure": "a guess, made by putting other elements into another crystal's structure, with its cell estimated from like compounds, by learned potentials and a fit to DFT's volumes"}, "ground_state": {"method": "r²SCAN", "program": "dft", "energy_above_hull_meV_per_atom": 15, "magnetic_order": "antiferromagnetic", "kind_of_order_is_decided_in_this_method": false}, "notes_on_the_results": {"notes": ["The plasma frequency is 2.89 eV at 6° from [101], 2.30 at 6° from [10−1] and 2.12 along b, with a root mean square of 2.46. On their own k-mesh, these sums have 0.18 states per eV and atom at the Fermi level.", "The resistivity times λ is 32.3 × 10⁻¹⁶ Ω m² at 7° from [101], 47.9 at 8° from [10−1] and 54.6 along b, with a harmonic mean of 42.8.", "The remaining notes are on the crystal's structure and ground state.", "The magnetic order is undecided, since the lowest states are too close to rank with confidence.", "The ground state's Fermi level lies about 0.7 eV above a gap of about 1.9 eV, with 2 electrons between them for every 24 atoms."]}, "run_times": {"this_property": ["r²SCAN single point with band energies, 14 runs (24 atoms, 256 k-points, spin-polarised): from 2.8 min (bands at 492 k-points) to 15 min (bands at 491 k-points) on 16 vCPUs, summing to 2.1 h.", "BoltzTraP2, band interpolation and Boltzmann transport, 5 runs (24 atoms, 8 bands): from 2 s (47 irreducible k-points) to 41 s (2,458 irreducible k-points) on 4 vCPUs (Intel Xeon), summing to 54 s.", "Together these used 33 vCPU-hours."]}}